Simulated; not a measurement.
{"title": "Ordered monolayers of R–SH (R = undecyl) on bare W(110)", "method": "Plane-wave PAW DFT in VASP 6.6.1, at 0 K with no vibrations. rev-vdW-DF2 relaxed the structures, and r²SCAN+rVV10, optB88-vdW and BEEF-vdW are single points on those. The three vdW-DFs use VASP's recommended PAW datasets at 500 eV, and r²SCAN+rVV10 harder ones at 600 eV. The single points have real-space projectors, a dipole correction and on a metal a finer mesh of k-points than the relaxations. Smearing is Gaussian, of 0.15 eV on a metal and otherwise 0.03, and energies are extrapolated to none. At each density, rigid molecules with extended chains were packed from random starts, the learned potential PET-MAD-S with D3 relaxed and varied the best of those, and DFT relaxed the lowest few. The free molecule is the lowest of up to four conformers, with its chain extended. Where a layer seemed to lie too high it had a further start, which was built from a like layer with another tail or on a like face, or came from a longer search on the potential.", "known_errors": "This kind of calculation missed our marks against measured monolayers, each of which was compared at its measured density, or else at the one with the lowest energy per molecule. For 33 layers the change of work function was off by 0.5 to 0.6 eV (69 to 87%, by the functional), mostly too negative, which is about as poor as guessing one value. Only 8 of those were measured from a clean face, and there rev-vdW-DF2 was off by 0.4 eV (56%). The tilts of 22 were off by 23° (109%), mostly too large. The thicknesses of 13 were off by 18%, and the densities of 18 by 19%, both mostly too small. The energies are unchecked. A second, harder search of 55 random layers found a packing over 0.1 eV lower for 3 of them, by up to 0.3 eV (16%). It moved their changes of work function, which depend strongly on the packing, by about 0.14 eV (12%) on average, and by up to 1.6 eV. Finer k-points moved 16 layers' energies by at most 0.02 eV (0.3% on average). The layer is a perfect crystal with at most three molecules in its cell, on a flat face. So small a cell can space the heads unevenly, which overstates a layer's crowding. A real layer has disordered chains, domains and pinholes, and may rebuild the face, as thiolates do on Cu, Ag and Au by binding adatoms. The search started from the stated form of the head, with acidic protons free to move, so another form may be lower. No barrier to forming the layer, or to its falling apart, was calculated. The energies leave out the entropy that a gas loses on binding, and any solvent, so they don't by themselves say which density forms. ", "face": {"name": "bare W(110)", "made": "The slab was cut from the bulk crystal, with 4 atomic layers. The lowest 2 are held at the bulk's places. It keeps the lattice constants of r²SCAN+rVV10, and was relaxed again in each layer's own cell."}, "molecule": {"formula": "C₁₁H₂₄S", "smiles": "SCCCCCCCCCCC", "R": "undecyl"}, "equation": "R–SH → RS* + ½ H₂", "notation": "* marks what is on the face, and a negative energy is downhill from the clean face and the gas. A tilt is from the face's normal, and the thickness runs from the clean face's highest atom to each molecule's highest, both other than H, and is averaged over the cell's molecules. The change of work function is that of the vacuum level over the face, against that under the slab.", "layers": [{"molecules_per_nm²": 4.72, "area_per_molecule_Å²": 21.2, "molecules_in_the_cell": 1, "k_points": "9×10", "energy_of_the_equation_per_molecule_eV": {"rev-vdW-DF2": -3.25, "r²SCAN+rVV10": -3.43, "optB88-vdW": -3.53, "BEEF-vdW": -2.79}, "energy_per_area_in_rev-vdW-DF2_eV_per_nm²": -15.4, "change_of_work_function_eV": {"rev-vdW-DF2": -2.16, "r²SCAN+rVV10": -2.28, "optB88-vdW": -2.12, "BEEF-vdW": -2.04}, "work_function_of_the_clean_slab_eV": {"rev-vdW-DF2": 5.07, "r²SCAN+rVV10": 5.02, "optB88-vdW": 5.07, "BEEF-vdW": 5.07}, "tilt_of_each_tail_degrees": [34], "thickness_Å": 14.1, "gauche_bonds_within_the_cell's_tails": 0, "each_molecule's_bonds_to_the_face_Å": ["S–W 2.43, S–W 2.49, S–W 2.51, S–W 3.26"], "packings_relaxed_with_the_potential": 55, "DFT's_other_packings_above_it_eV_per_molecule": [0.06, 0.09, 0.15]}, {"molecules_per_nm²": 4.04, "area_per_molecule_Å²": 24.7, "molecules_in_the_cell": 2, "k_points": "5×8", "energy_of_the_equation_per_molecule_eV": {"rev-vdW-DF2": -3.21, "r²SCAN+rVV10": -3.39, "optB88-vdW": -3.46, "BEEF-vdW": -2.74}, "energy_per_area_in_rev-vdW-DF2_eV_per_nm²": -13.0, "change_of_work_function_eV": {"rev-vdW-DF2": -2.03, "r²SCAN+rVV10": -2.14, "optB88-vdW": -1.99, "BEEF-vdW": -1.92}, "work_function_of_the_clean_slab_eV": {"rev-vdW-DF2": 5.07, "r²SCAN+rVV10": 5.02, "optB88-vdW": 5.07, "BEEF-vdW": 5.07}, "tilt_of_each_tail_degrees": [50, 37], "thickness_Å": 12.6, "gauche_bonds_within_the_cell's_tails": 0, "each_molecule's_bonds_to_the_face_Å": ["S–W 2.43, S–W 2.47, S–W 2.48", "S–W 2.43, S–W 2.47, S–W 2.51"], "packings_relaxed_with_the_potential": 78, "DFT's_other_packings_above_it_eV_per_molecule": [0.01, 0.01]}, {"molecules_per_nm²": 3.54, "area_per_molecule_Å²": 28.3, "molecules_in_the_cell": 1, "k_points": "8×8", "energy_of_the_equation_per_molecule_eV": {"rev-vdW-DF2": -3.34, "r²SCAN+rVV10": -3.48, "optB88-vdW": -3.61, "BEEF-vdW": -2.87}, "energy_per_area_in_rev-vdW-DF2_eV_per_nm²": -11.8, "change_of_work_function_eV": {"rev-vdW-DF2": -1.76, "r²SCAN+rVV10": -1.85, "optB88-vdW": -1.73, "BEEF-vdW": -1.65}, "work_function_of_the_clean_slab_eV": {"rev-vdW-DF2": 5.07, "r²SCAN+rVV10": 5.01, "optB88-vdW": 5.05, "BEEF-vdW": 5.05}, "tilt_of_each_tail_degrees": [51], "thickness_Å": 11.4, "gauche_bonds_within_the_cell's_tails": 0, "each_molecule's_bonds_to_the_face_Å": ["S–W 2.46, S–W 2.50, S–W 2.51"], "packings_relaxed_with_the_potential": 71, "DFT's_other_packings_above_it_eV_per_molecule": [0.07, 0.12]}], "between_the_densities": {"molecules_per_nm²_with_the_lowest_energy_per_molecule": {"rev-vdW-DF2": 3.54, "r²SCAN+rVV10": 3.54, "optB88-vdW": 3.54, "BEEF-vdW": 3.54}, "one_density_is_within_0.05_eV_of_the_lowest_in_every_method": true, "energy_of_each_added_molecule_eV": {"from 3.54 to 4.04 per nm²": {"rev-vdW-DF2": -2.3, "r²SCAN+rVV10": -2.8, "optB88-vdW": -2.5, "BEEF-vdW": -1.9}, "from 4.04 to 4.72 per nm²": {"rev-vdW-DF2": -3.5, "r²SCAN+rVV10": -3.7, "optB88-vdW": -3.9, "BEEF-vdW": -3.1}}, "note": "An added molecule's energy is a small difference between two layers, which magnifies their errors several times."}, "structure_of_one_layer": {"molecules_per_nm²": 4.72, "cell_Å": [[0.913, 5.162, 0.0], [-3.65, 2.581, 0.0], [0.0, 0.0, 42.0]], "atoms_Å": ["W -2.74 3.87 1.00 held", "W -1.83 5.16 3.24 held", "W -1.83 1.28 5.47", "W -0.93 2.58 7.68", "W 0.00 3.87 1.00 held", "W 0.00 0.00 3.24 held", "W -2.74 3.88 5.48", "W -1.83 5.18 7.70", "W -1.83 1.29 1.00 held", "W -0.91 2.58 3.24 held", "W -0.00 3.87 5.49", "W -3.65 2.61 7.68", "S 0.36 3.58 9.49", "C 0.88 2.89 11.17", "C 2.17 3.48 11.72", "C 2.37 3.02 13.17", "C 3.65 3.54 13.83", "C 3.79 3.08 15.28", "C 5.06 3.58 15.97", "C 5.18 3.12 17.42", "C 6.43 3.63 18.12", "C 6.56 3.18 19.57", "C 7.81 3.72 20.27", "C 7.93 3.26 21.72", "H 0.94 1.80 11.01", "H 0.02 3.11 11.83", "H 2.13 4.58 11.67", "H 3.02 3.17 11.08", "H 1.50 3.35 13.77", "H 2.36 1.92 13.21", "H 4.53 3.20 13.24", "H 3.66 4.64 13.79", "H 2.90 3.41 15.85", "H 3.77 1.97 15.31", "H 5.08 4.69 15.93", "H 5.95 3.24 15.40", "H 5.16 2.01 17.46", "H 4.28 3.45 17.98", "H 7.33 3.30 17.55", "H 6.45 4.74 18.08", "H 6.56 2.07 19.61", "H 5.66 3.50 20.13", "H 7.80 4.82 20.23", "H 8.70 3.40 19.70", "H 7.95 2.16 21.79", "H 7.08 3.61 22.32", "H 8.85 3.64 22.19"]}, "run_times": ["rev-vdW-DF2 relaxation of a molecule in VASP, with the learned potential PET-MAD-S choosing the steps, 2 runs (36 atoms): 299 to 651 s each on 32 vCPUs (AMD EPYC).", "single points of a molecule in VASP, in rev-vdW-DF2, optB88-vdW, BEEF-vdW (36 atoms): 422 s on 32 vCPUs (AMD EPYC).", "single points of a molecule in VASP, in r²SCAN+rVV10 (36 atoms): 440 s on 32 vCPUs (AMD EPYC).", "rev-vdW-DF2 relaxation of a molecule in VASP, with the learned potential PET-MAD-S choosing the steps (2 atoms): 160 s on 8 vCPUs (AMD EPYC).", "single points of a molecule in VASP, in rev-vdW-DF2, optB88-vdW, BEEF-vdW (2 atoms): 206 s on 8 vCPUs (AMD EPYC).", "single points of a molecule in VASP, in r²SCAN+rVV10 (2 atoms): 183 s on 8 vCPUs (AMD EPYC).", "search over packings with the learned potential PET-MAD-S and D3, 2 runs (47 to 51 atoms): 151 to 247 s each on 16 vCPUs (AMD EPYC).", "rev-vdW-DF2 relaxation in VASP, with the learned potential PET-MAD-S choosing the steps, 13 runs (12 to 47 atoms): 490 to 3,917 s each on 16 vCPUs (AMD EPYC, Intel Xeon).", "single points in VASP, in rev-vdW-DF2, optB88-vdW, BEEF-vdW, 7 runs (12 to 47 atoms): 1,523 to 4,755 s each on 16 vCPUs (AMD EPYC).", "single points in VASP, in r²SCAN+rVV10, 6 runs (12 to 98 atoms): 2,597 to 9,961 s each on 32 vCPUs (AMD EPYC, Intel Xeon).", "single points in VASP, in rev-vdW-DF2, with spin (47 atoms): 1,618 s on 16 vCPUs (AMD EPYC).", "search over packings with the learned potential PET-MAD-S and D3 (98 atoms): 396 s on 32 vCPUs (AMD EPYC).", "rev-vdW-DF2 relaxation in VASP, with the learned potential PET-MAD-S choosing the steps, 8 runs (51 to 98 atoms): 2,138 to 16,274 s each on 32 vCPUs (AMD EPYC, Intel Xeon).", "single points in VASP, in rev-vdW-DF2, optB88-vdW, BEEF-vdW, 5 runs (51 to 98 atoms): 1,335 to 5,368 s each on 32 vCPUs (AMD EPYC).", "single points in VASP, in rev-vdW-DF2, with spin, 2 runs (51 to 98 atoms): 904 to 1,941 s each on 32 vCPUs (AMD EPYC)."]}